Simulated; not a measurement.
{"series": "Light impurities in Re, at vacancies", "what_changes": "the guest", "about": "These values are gathered from the members' own records, and the series may have further members that aren't given here. A pair of members is compared in the methods that have both. The methods disagree on it if two put it in opposite orders, each by more than any stated margin, and it's otherwise too close to tell if one is within that margin. Signs are counted likewise. A percentage is null where the mean size is within the margin. Agreement between methods doesn't show that they're right.", "quantities": [{"quantity": "the static solution energy from the guest's element, with the removed atom going to its own pure element, in eV", "methods_and_checks": [{"for": ["H"], "about": "Calculated in VASP, in an ideal crystal, at r²SCAN's structures, which began from learned potentials' searches. The other methods are single points. A check against measurements of hydrogen in metals met our marks for the heats of solution, solubilities and vacancies' binding or dissociation energies."}, {"for": ["C", "N", "O"], "about": "Calculated in VASP, in an ideal crystal, at r²SCAN's structures, which began from learned potentials' searches. The other methods are single points. A check against measurements of B, C, N or O in metals missed our marks for the heats of solution."}, {"for": ["F", "Cl"], "about": "Calculated in VASP, in an ideal crystal, at r²SCAN's structures, which began from learned potentials' searches. The other methods are single points. We found no sound measurement for this sort of guest and host, so these values are unchecked."}], "members": [{"member": "H", "note": "The guest's element is taken as H₂ gas.", "r²SCAN": 2.91, "r²SCAN+rVV10": 3.03, "PBEsol": 3.02, "RPBE": 2.97}, {"member": "C", "note": "The guest's element is taken as diamond, which is not its standard state.", "r²SCAN": 2.79, "r²SCAN+rVV10": 2.96, "PBEsol": 3.1, "RPBE": 2.72}, {"member": "N", "note": "The guest's element is taken as N₂ gas.", "r²SCAN": 2.42, "r²SCAN+rVV10": 2.45, "PBEsol": 2.45, "RPBE": 2.79}, {"member": "O", "note": "The guest's element is taken as O₂ gas.", "r²SCAN": 1.11, "r²SCAN+rVV10": 1.14, "PBEsol": 1.29, "RPBE": 1.5}, {"member": "F", "note": "The guest's element is taken as F₂ gas.", "r²SCAN": 1.45, "r²SCAN+rVV10": 1.51, "PBEsol": 1.94, "RPBE": 2.0}, {"member": "Cl", "note": "The guest's element is taken as Cl₂ gas. Its own record lists a doubt.", "r²SCAN": 4.09, "r²SCAN+rVV10": 3.98, "PBEsol": 3.89, "RPBE": 4.39}], "agreement": {"margin": 0.03, "all methods": {"on_each_member's_sign": {"agree": 6, "disagree": 0}, "on_each_pair's_order": {"agree": 13, "disagree": 2}}, "r²SCAN+rVV10 against r²SCAN": {"on_each_member's_sign": {"agree": 6, "disagree": 0}, "on_each_pair's_order": {"agree": 15, "disagree": 0}, "mean_difference": 0.05, "mean_absolute_difference_as_percent_of_the_mean_size": 3.5, "mean_absolute_difference_in_changes_between_members_as_percent_of_their_mean_size": 8.7}, "PBEsol against r²SCAN": {"on_each_member's_sign": {"agree": 6, "disagree": 0}, "on_each_pair's_order": {"agree": 14, "disagree": 1}, "mean_difference": 0.153, "mean_absolute_difference_as_percent_of_the_mean_size": 8.9, "mean_absolute_difference_in_changes_between_members_as_percent_of_their_mean_size": 22.2}, "RPBE against r²SCAN": {"on_each_member's_sign": {"agree": 6, "disagree": 0}, "on_each_pair's_order": {"agree": 14, "disagree": 1}, "mean_difference": 0.267, "mean_absolute_difference_as_percent_of_the_mean_size": 11.8, "mean_absolute_difference_in_changes_between_members_as_percent_of_their_mean_size": 21.2}}}, {"quantity": "the static binding energy of an interstitial guest to the vacancy, positive where they attract, in eV", "methods_and_checks": [{"for": ["H"], "about": "Calculated in VASP, in an ideal crystal, at r²SCAN's structures, which began from learned potentials' searches. The other methods are single points. A check against measurements of hydrogen in metals met our marks for the heats of solution, solubilities and vacancies' binding or dissociation energies."}, {"for": ["C", "N", "O"], "about": "Calculated in VASP, in an ideal crystal, at r²SCAN's structures, which began from learned potentials' searches. The other methods are single points. A check against measurements of B, C, N or O in metals missed our marks for the heats of solution."}, {"for": ["F", "Cl"], "about": "Calculated in VASP, in an ideal crystal, at r²SCAN's structures, which began from learned potentials' searches. The other methods are single points. We found no sound measurement for this sort of guest and host, so these values are unchecked."}], "members": [{"member": "H", "r²SCAN": 0.41, "r²SCAN+rVV10": 0.42, "PBEsol": 0.41, "RPBE": 0.42}, {"member": "C", "r²SCAN": 0.54, "r²SCAN+rVV10": 0.56, "PBEsol": 0.57, "RPBE": 0.54}, {"member": "N", "r²SCAN": 0.98, "r²SCAN+rVV10": 0.99, "PBEsol": 1.01, "RPBE": 1.0}, {"member": "O", "r²SCAN": 2.11, "r²SCAN+rVV10": 2.2, "PBEsol": 2.28, "RPBE": 2.17}, {"member": "F", "r²SCAN": 3.49, "r²SCAN+rVV10": 3.6, "PBEsol": 3.76, "RPBE": 3.58}, {"member": "Cl", "note": "Its own record lists a doubt.", "r²SCAN": 5.33, "r²SCAN+rVV10": 5.54, "PBEsol": 5.72, "RPBE": 5.24}], "agreement": {"margin": 0.03, "all methods": {"on_each_member's_sign": {"agree": 6, "disagree": 0}, "on_each_pair's_order": {"agree": 15, "disagree": 0}}, "r²SCAN+rVV10 against r²SCAN": {"on_each_member's_sign": {"agree": 6, "disagree": 0}, "on_each_pair's_order": {"agree": 15, "disagree": 0}, "mean_difference": 0.075, "mean_absolute_difference_as_percent_of_the_mean_size": 3.5, "mean_absolute_difference_in_changes_between_members_as_percent_of_their_mean_size": 4.0}, "PBEsol against r²SCAN": {"on_each_member's_sign": {"agree": 6, "disagree": 0}, "on_each_pair's_order": {"agree": 15, "disagree": 0}, "mean_difference": 0.148, "mean_absolute_difference_as_percent_of_the_mean_size": 6.9, "mean_absolute_difference_in_changes_between_members_as_percent_of_their_mean_size": 8.1}, "RPBE against r²SCAN": {"on_each_member's_sign": {"agree": 6, "disagree": 0}, "on_each_pair's_order": {"agree": 15, "disagree": 0}, "mean_difference": 0.015, "mean_absolute_difference_as_percent_of_the_mean_size": 2.1, "mean_absolute_difference_in_changes_between_members_as_percent_of_their_mean_size": 3.2}}}]}